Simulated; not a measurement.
{"formula": "Sr2AcReO6", "space_group": "P-1", "property": "effective masses", "method": {"name": "r²SCAN without spin–orbit coupling or phonons, as the bare bands' conductivity masses, averaged over each edge's carriers at 300 K", "program": "The DFT code and BoltzTraP2 26.3.1"}, "notes": ["A carrier's mass is the harmonic mean over directions.", "The distance to the next band is the least at one k-point, among the states within 0.1 eV of the edge.", "Spin–orbit coupling on its heavy atoms can change the masses markedly.", "The moments are held in their order, which a real crystal may have lost at 300 K. Another order, even of nearly the same energy, can halve or double a heavy mass.", "The remaining notes are on the crystal's structure and ground state.", "The magnetic orders were compared without spin–orbit coupling, which is strong on Re, and can change which is lowest.", "r²SCAN can choose the wrong magnetic order, or give one to a crystal that really has none."], "caution": "Some of these results are doubtful; see the notes after them.", "values": {"electron_mass_mₑ": 1.5, "electron_masses_by_direction_mₑ": {"at 8° from a": 0.87, "at 8° from [01−1]": 1.4, "at 2° from [1−1−1]": 8.4}, "electron_density_of_states_mass_mₑ": 1.7, "effective_density_of_conduction_states_at_300_K_per_cm3": 5.7e+19, "distance_to_the_next_conduction_band_of_its_spin_eV": 0.6, "hole_mass_mₑ": 4.9, "hole_masses_by_direction_mₑ": {"at 6° from [1−1−1]": 3.1, "at 6° from [1−11]": 5.9, "at 11° from [11−1]": 7.9}, "hole_density_of_states_mass_mₑ": 5.6, "effective_density_of_valence_states_at_300_K_per_cm3": 3.3e+20, "distance_to_the_next_valence_band_of_its_spin_eV": 0.04}, "structure": {"cell": {"a": 5.859, "b": 5.903, "c": 6.001, "alpha": 62.04, "beta": 62.69, "gamma": 63.01}, "sites": [["Sr", "2i", 0.2696, 0.257, 0.274], ["Ac", "1a", 0, 0, 0], ["Re", "1h", 0.5, 0.5, 0.5], ["O", "2i", 0.1788, 0.3812, 0.6835], ["O", "2i", 0.2918, 0.8139, 0.6396], ["O", "2i", 0.3812, 0.7167, 0.1844]], "relaxed_in": "r²SCAN", "starting_structure": "a guess, made by putting other elements into a structure that a learned potential had relaxed, and scaling its cell"}, "ground_state": {"method": "r²SCAN", "program": "dft", "energy_above_hull_meV_per_atom": 133, "magnetic_order": "antiferromagnetic"}, "notes_on_the_results": {"notes": ["The gap of these bands, 0.12 eV, is well under HSE06's, 1.24, but HSE06 can overstate the gaps of such compounds, so either may be the nearer.", "The real crystal may be a metal, without these band edges.", "The magnetic cell is twice as large as the crystal's primitive cell. That folds the bands, so the next band can be the same one, brought from another wavevector.", "The remaining notes are on the crystal's structure and ground state.", "The crystal's relaxation began in space group C2/m with 10 atoms in the primitive cell, and didn't keep that symmetry.", "Without a U, the gap in r²SCAN of a compound with moments on an open d shell can be several times too narrow."], "on_the_method": {"known_error": "We have no test on magnets or on bands as narrow as its holes', whose masses depend strongly on the functional, and whose real carriers often hop as small polarons."}}, "run_times": {"this_property": ["r²SCAN single point with band energies, 5 runs (20 atoms, 126 k-points, spin-polarised): from 76 s (bands at 85 k-points) to 2.6 min (bands at 320 k-points) on 16 vCPUs (Intel Xeon), summing to 10 min.", "BoltzTraP2, band interpolation and Boltzmann transport (20 atoms, 6 bands, 614 irreducible k-points): 7 s on 4 vCPUs (AMD EPYC).", "Together these used 2.7 vCPU-hours."]}}